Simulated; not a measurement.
{"series": "Adsorption of compounds of In on hydroxylated α-Al₂O₃(0001), with 15.3 bridging OH per nm²", "what_changes": "the ligands", "about": "These values are gathered from the members' own records, and the series may have further members that aren't given here. A pair of members is compared in the methods that have both. The methods disagree on it if two put it in opposite orders, each by more than any stated margin, and it's otherwise too close to tell if one is within that margin. Signs are counted likewise. A percentage is null where the mean size is within the margin. Agreement between methods doesn't show that they're right.", "quantities": [{"quantity": "adsorption energy, in eV", "methods_and_checks": ["Plane-wave PAW DFT, with one adsorbate in a periodic slab's cell. A learned potential proposed the poses, r²SCAN+rVV10 relaxed the best, and the other functionals took its lowest structure, which they relaxed again on metals and left as it was elsewhere, so another form may be lower in them. Each value is for the lowest structure found in which the adsorbate stays whole, counted from the clean slab and the free adsorbate, and is negative for binding. A member that reacted in every start, or in effect in its lowest structure, is missing. Reactions weren't searched for and no barrier was calculated, so a member with no remark on a lower product may be only metastable too. Members can also differ in their cell, as each one's coverage shows, and unlike surfaces in their slab's thickness and in how fully they're ended."], "members": [{"member": "InCl3", "note": "0.7 per nm²; In bonded to the surface's O at 2.30 Å, hydrogen-bonded; counted from the monomer, though its vapour can be largely dimers; its class is unchecked against measurements", "r²SCAN+rVV10": -2.87, "rev-vdW-DF2": -2.47, "RPBE-D3": -2.27, "HSE06-D3": -2.95, "ωB97M-V": -2.81}, {"member": "InBr3", "note": "0.7 per nm²; In bonded to the surface's O at 2.26 Å, hydrogen-bonded; counted from the monomer, though its vapour can be largely dimers; its class is unchecked against measurements", "r²SCAN+rVV10": -2.45, "rev-vdW-DF2": -2.08, "RPBE-D3": -2.01, "HSE06-D3": -2.61, "ωB97M-V": -2.42}, {"member": "InI3", "note": "0.7 per nm²; In bonded to the surface's O at 2.30 Å, hydrogen-bonded; counted from the monomer, though its vapour can be largely dimers; its class is unchecked against measurements", "r²SCAN+rVV10": -2.47, "rev-vdW-DF2": -2.06, "RPBE-D3": -2.0, "HSE06-D3": -2.78, "ωB97M-V": -2.51}, {"member": "InMe2Cl", "note": "0.7 per nm²; In bonded to the surface's O at 2.24 Å, hydrogen-bonded; counted from the monomer, though its vapour can be largely dimers; its class is unchecked against measurements", "r²SCAN+rVV10": -1.7, "rev-vdW-DF2": -1.45, "RPBE-D3": -1.43, "HSE06-D3": -1.78, "ωB97M-V": -1.71}, {"member": "InCp", "note": "0.7 per nm²; no bond to the surface; its class is unchecked against measurements", "r²SCAN+rVV10": -0.57, "rev-vdW-DF2": -0.49, "RPBE-D3": -0.58, "HSE06-D3": -0.68, "ωB97M-V": -0.61}, {"member": "InMe3", "note": "0.7 per nm²; In bonded to the surface's O at 2.33 Å; its class is unchecked against measurements", "r²SCAN+rVV10": -1.29, "rev-vdW-DF2": -1.06, "RPBE-D3": -1.07, "HSE06-D3": -1.35, "ωB97M-V": -1.3}, {"member": "In(EtCp)", "note": "0.7 per nm²; no bond to the surface; its class is unchecked against measurements", "r²SCAN+rVV10": -0.73, "rev-vdW-DF2": -0.61, "RPBE-D3": -0.73, "HSE06-D3": -0.84, "ωB97M-V": -0.78}, {"member": "InMe2(OiPr)", "note": "0.7 per nm²; In bonded to the surface's O at 2.25 Å, hydrogen-bonded; counted from the monomer, though its vapour can be largely dimers; its class is unchecked against measurements", "r²SCAN+rVV10": -2.04, "rev-vdW-DF2": -1.77, "RPBE-D3": -1.76, "HSE06-D3": -2.15, "ωB97M-V": -2.04}, {"member": "InEt3", "note": "0.7 per nm²; In bonded to the surface's O at 2.34 Å; its class is unchecked against measurements", "r²SCAN+rVV10": -1.42, "rev-vdW-DF2": -1.17, "RPBE-D3": -1.27, "HSE06-D3": -1.51, "ωB97M-V": -1.48}, {"member": "InMe2(dmp)", "note": "0.7 per nm²; In bonded to the surface's O at 2.35 Å, hydrogen-bonded, with 1 In–N bond much stretched; its class is unchecked against measurements; its own record has a doubt", "r²SCAN+rVV10": -1.07, "rev-vdW-DF2": -0.9, "RPBE-D3": -1.04, "HSE06-D3": -1.24, "ωB97M-V": -1.13}, {"member": "In(NMe2)3", "note": "0.7 per nm²; In bonded to the surface's O at 2.20 Å, hydrogen-bonded; counted from the monomer, though its vapour can be largely dimers; its class is unchecked against measurements", "r²SCAN+rVV10": -2.33, "rev-vdW-DF2": -2.11, "RPBE-D3": -2.22, "HSE06-D3": -2.48, "ωB97M-V": -2.29}, {"member": "InEt2(hmds)", "note": "0.7 per nm²; In bonded to the surface's O at 2.34 Å, hydrogen-bonded; its class is unchecked against measurements", "r²SCAN+rVV10": -1.57, "rev-vdW-DF2": -1.29, "RPBE-D3": -1.58, "HSE06-D3": -1.8, "ωB97M-V": -1.71}, {"member": "In(acac)3", "note": "0.7 per nm²; In bonded to the surface's O at 2.22 Å, hydrogen-bonded; its class is unchecked against measurements", "r²SCAN+rVV10": -1.91, "rev-vdW-DF2": -1.63, "RPBE-D3": -1.7, "HSE06-D3": -2.0, "ωB97M-V": -2.07}], "agreement": {"margin": 0.05, "all methods": {"on_each_member's_sign": {"agree": 13, "disagree": 0}, "on_each_pair's_order": {"agree": 71, "disagree": 3, "too_close_to_tell": 4}}, "rev-vdW-DF2 against r²SCAN+rVV10": {"on_each_member's_sign": {"agree": 13, "disagree": 0}, "on_each_pair's_order": {"agree": 75, "disagree": 0, "too_close_to_tell": 3}, "mean_difference": 0.256, "mean_absolute_difference_as_percent_of_the_mean_size": 14.9, "mean_absolute_difference_in_changes_between_members_as_percent_of_their_mean_size": 13.7}, "RPBE-D3 against r²SCAN+rVV10": {"on_each_member's_sign": {"agree": 13, "disagree": 0}, "on_each_pair's_order": {"agree": 72, "disagree": 3, "too_close_to_tell": 3}, "mean_difference": 0.212, "mean_absolute_difference_as_percent_of_the_mean_size": 12.5, "mean_absolute_difference_in_changes_between_members_as_percent_of_their_mean_size": 27.4}, "HSE06-D3 against r²SCAN+rVV10": {"on_each_member's_sign": {"agree": 13, "disagree": 0}, "on_each_pair's_order": {"agree": 76, "disagree": 0, "too_close_to_tell": 2}, "mean_difference": -0.135, "mean_absolute_difference_as_percent_of_the_mean_size": 7.8, "mean_absolute_difference_in_changes_between_members_as_percent_of_their_mean_size": 9.0}, "ωB97M-V against r²SCAN+rVV10": {"on_each_member's_sign": {"agree": 13, "disagree": 0}, "on_each_pair's_order": {"agree": 75, "disagree": 0, "too_close_to_tell": 3}, "mean_difference": -0.0338, "mean_absolute_difference_as_percent_of_the_mean_size": 3.1, "mean_absolute_difference_in_changes_between_members_as_percent_of_their_mean_size": 8.8}}}]}